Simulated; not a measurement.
{"formula": "TiNb4Te8", "space_group": "P6_3/mmc", "property": "magnetic ground state among collinear orders", "method": {"name": "r²SCAN+rVV10", "program": "dft", "known_error": "On metals with no moment on V to Ni or in an f shell in our tests, it told rightly whether a magnet has a net moment or is an antiferromagnet in 4 of 7, gave moments to 7 of 18 that have no magnetic order, and made weak magnets' moments several times too large. Its competing phases and elements may have used any of our builds. Put on one zero, their energies agreed within 0.13 meV per atom in nine of ten, but about one magnetic run in fifty ended in another state."}, "notes": ["The moments are spins alone, and a site's is that within a sphere whose radius is about 0.4 of its atom's shortest bond.", "A label such as Nb2 counts that element's sites, in the structure's order.", "The values with spin–orbit coupling rest on a further run, with no atom moved and the spins started along c. All the others leave it out.", "r²SCAN+rVV10 can give a metal moments that are too large, or that the real one lacks, and can choose the wrong order."], "caution": "Some of these results are doubtful; see the notes after them.", "structure": {"cell": {"a": 7.45, "c": 13.854}, "sites": [["Ti", "2a", 0, 0, 0], ["Nb", "2b", 0, 0, 0.25], ["Nb", "6h", 0.4897, 0.9794, 0.25], ["Te", "4f", "1/3", "2/3", 0.1133], ["Te", "12k", 0.1689, 0.3378, 0.6227]], "relaxed_in": "r²SCAN+rVV10", "starting_structure": "a guess, made by putting other elements into another crystal's structure, and relaxing or resizing it with learned potentials"}, "values": {"magnetic_order": "antiferromagnetic", "kind_of_order_is_decided_in_this_method": false, "net_moment_μB_per_formula_unit": 0.0, "site_moments_μB": {"Ti": [0.84, -0.84], "Nb2": [0.05, -0.05, 0.02, -0.02]}, "with_spin_orbit": {"sizes_of_spin_moments_μB": {"Ti": 0.85}}, "without_it_on_the_same_k_points": {"sizes_of_spin_moments_μB": {"Ti": 0.84}}, "list_of_orders": [{"order": "the ground state's order (spins opposed in none of the Ti–Ti pairs at 6.93 Å and 2/3 at 7.45 Å)", "energy_meV_per_magnetic_atom": -3.9}, {"order": "spins opposed in all of the Ti–Ti pairs at 6.93 Å and none at 7.45 Å", "energy_meV_per_magnetic_atom": -0.2}, {"order": "parallel spins", "energy_meV_per_magnetic_atom": 0}, {"order": "spins opposed in all of the Ti–Ti pairs at 6.93 Å and 2/3 at 7.45 Å", "energy_meV_per_magnetic_atom": 1.2}]}, "ground_state": {"method": "r²SCAN+rVV10", "program": "dft", "energy_above_hull_meV_per_atom": 0}, "notes_on_the_results": {"notes": ["By their coarse meshes of k-points, the list's energies can be several meV off.", "The magnetic order is undecided, since the lowest states are too close to rank with confidence. One of them has a net moment of 0.8 μB per formula unit, and the values are for another. Spins are parallel out to 6.93 Å, and opposed in 2/3 of the Ti–Ti pairs at 7.45 Å and in 2/3 at 10.17 Å. The spins form alternating (100) layers, 6.5 Å apart. With its spins parallel, the net moment is 0.82 μB per formula unit, which counts the spin outside the spheres too.", "This is the lowest state found from 15 collinear starts. The list's distances and energies, per Ti, are from rougher runs with fewer k-points, on one structure close to the final one. With the two compared states relaxed and with the full k-points, this state lies 3.6 meV per Ti below parallel spins. The list leaves out further states, from +7.3 up.", "The starting structure's symmetry leaves electrons in a partly filled degenerate level, so strains that split it were tried too, and led to this state. Parallel spins weren't found with the same distortion, so the small difference between the two may hold more than a coupling of the spins.", "A distortion to a lower symmetry shifts atoms by up to 0.02 Å, which is averaged out in the structure that is given."]}}